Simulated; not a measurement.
{"material": "amorphous Sb₁₆Si₁₀S₆₆.₆Te₇.₄", "family": "chalcogenide glasses", "design": {"Ge": 0, "As": 0, "Sb": 16, "Si": 10, "Ga": 0, "chalcogens": {"S": 90, "Te": 10}}, "nominal_atomic_percent": {"Sb": 16, "Si": 10, "S": 66.6, "Te": 7.4}, "method": "One small cell of this glass. Two learned potentials were used, both NEPs fitted to r²SCAN-D3. The second is the first, fitted further with 1,739 structures of Sb with S, Se or Te. The second quenched this cell from the melt, at the density of its own larger glasses. The first's quench, which is also among the runs, only gave the glass's own record its density. r²SCAN-D3 in the DFT code relaxed the atoms without spin, with the volume held, and HSE06 was run on the result. A gap lies between a cell's highest filled and lowest empty levels at Γ. The gap without tail states leaves about four orbitals per hundred atoms out of each band. The formation energy is from the elements' crystals, with no correction. The quench is many orders of magnitude faster than any real melt's, and the glass has no hydrogen or pores, so a deposited film may be denser or lighter. This composition may crystallise or unmix when it is really melted. The potentials' structures are approximate, which can leave the gaps a little too narrow, and the second's haven't been compared with measurements. No glass with Sb and without Ge was compared with measurements.", "check_against_measurements": "None of these values has been checked against measurements.", "atoms_in_the_cell": {"S": 55, "Sb": 14, "Si": 8, "Te": 6}, "shows_crystalline_order": false, "formation_energy_ev_per_atom": -0.25, "r2scan_gap_ev": null, "r2scan_gap_without_tail_states_ev": 1.78, "hse06_gap_ev": null, "hse06_gap_without_tail_states_ev": 2.354, "relaxation": {"converged": true, "largest_force_left_ev_per_angstrom": 0.046}, "structure_from_the_learned_potential": {"cubic_cell_side_angstrom": 13.363, "positions_angstrom": {"S": [[0.347, 6.111, 0.991], [10.109, 4.561, 9.976], [6.592, 2.623, 12.171], [8.506, 2.284, 2.751], [3.684, 8.786, 6.82], [11.68, 2.361, 12.463], [9.831, 8.398, 6.524], [0.86, 7.024, 6.812], [7.246, 12.95, 10.476], [7.245, 12.144, 0.916], [3.862, 13.289, 0.748], [10.431, 7.43, 12.734], [6.856, 8.966, 9.034], [9.077, 10.118, 11.583], [1.431, 8.34, 3.537], [9.657, 7.687, 4.647], [6.41, 2.184, 7.285], [7.468, 8.45, 0.974], [6.475, 3.733, 10.437], [10.196, 10.226, 1.573], [12.889, 0.362, 9.662], [4.02, 12.864, 5.978], [3.536, 3.138, 13.202], [6.691, 10.514, 5.826], [11.297, 8.328, 9.313], [12.052, 1.762, 2.69], [10.767, 3.987, 4.895], [3.332, 4.764, 11.96], [12.624, 9.984, 11.789], [12.504, 5.944, 6.613], [4.598, 10.527, 2.511], [6.181, 12.426, 8.818], [7.213, 1.136, 5.707], [3.523, 7.857, 10.328], [2.111, 4.262, 10.381], [5.054, 10.68, 12.196], [6.732, 5.678, 11.001], [1.993, 2.526, 6.971], [2.122, 9.011, 0.204], [3.503, 6.083, 1.851], [0.573, 11.247, 5.053], [7.649, 5.248, 6.354], [10.126, 3.339, 8.379], [4.438, 4.999, 7.568], [3.848, 0.45, 4.198], [10.268, 4.723, 1.541], [5.633, 7.628, 4.007], [6.717, 5.028, 1.208], [1.078, 10.237, 8.726], [8.56, 2.706, 12.716], [0.356, 13.218, 5.46], [1.836, 2.936, 1.021], [1.225, 4.478, 3.983], [5.317, 3.958, 4.324], [0.061, 12.904, 0.036]], "Sb": [[3.56, 9.945, 9.002], [11.71, 6.165, 4.274], [3.623, 3.009, 8.755], [7.067, 5.683, 3.855], [2.422, 6.491, 4.906], [0.284, 8.43, 10.168], [2.746, 12.191, 2.644], [11.27, 0.506, 0.66], [7.925, 10.352, 2.489], [4.34, 8.349, 12.613], [7.919, 10.849, 7.904], [1.983, 0.113, 7.336], [0.452, 1.365, 11.783], [6.044, 8.251, 6.514]], "Si": [[1.874, 7.479, 1.629], [5.186, 11.631, 0.767], [8.37, 3.795, 1.219], [5.913, 4.071, 6.346], [10.467, 3.135, 2.985], [1.758, 4.844, 1.954], [10.828, 8.957, 11.286], [9.269, 9.041, 0.056]], "Te": [[9.044, 1.078, 9.467], [10.107, 11.828, 4.923], [9.649, 0.937, 6.073], [10.922, 12.53, 10.355], [11.884, 10.166, 6.331], [8.548, 6.46, 9.603]]}}, "structure_relaxed_by_dft": {"cubic_cell_side_angstrom": 13.363, "positions_angstrom": {"S": [[0.412, 6.161, 0.902], [10.439, 4.679, 10.918], [6.05, 2.74, 12.111], [8.529, 2.196, 2.712], [4.223, 8.064, 6.879], [12.237, 2.595, 12.477], [9.243, 7.874, 6.536], [0.718, 7.226, 6.631], [7.569, 12.961, 10.733], [7.441, 12.144, 0.962], [4.002, 13.012, 0.828], [11.202, 7.712, 12.874], [7.081, 8.627, 8.911], [9.513, 10.143, 11.609], [1.349, 8.446, 3.428], [9.938, 8.158, 4.661], [5.89, 2.276, 7.666], [7.952, 8.349, 0.882], [6.086, 4.167, 10.638], [10.456, 10.415, 1.696], [12.975, 0.261, 9.728], [3.785, 12.218, 6.088], [3.098, 3.929, 12.54], [6.818, 10.423, 5.998], [11.529, 8.225, 9.264], [12.065, 2.06, 2.688], [10.412, 4.37, 4.657], [1.823, 4.882, 11.273], [13.072, 10.232, 11.343], [12.513, 5.927, 6.386], [4.969, 10.044, 2.168], [6.678, 12.402, 9.008], [6.764, 1.17, 6.199], [3.856, 7.749, 10.384], [0.893, 3.615, 9.926], [5.301, 10.594, 12.042], [6.961, 5.839, 11.519], [1.859, 2.17, 6.578], [2.196, 9.081, 0.055], [3.498, 6.261, 1.893], [13.077, 11.231, 4.721], [6.987, 5.407, 7.037], [10.677, 3.419, 9.353], [3.648, 4.824, 7.947], [4.27, 13.12, 4.306], [10.056, 4.591, 1.139], [6.273, 7.419, 4.026], [6.455, 4.799, 1.527], [1.696, 10.045, 8.408], [8.008, 2.458, 12.668], [0.502, 13.131, 4.622], [2.197, 3.109, 0.902], [1.162, 4.591, 3.932], [4.864, 3.975, 4.689], [13.263, 12.867, 0.243]], "Sb": [[4.158, 9.605, 8.796], [11.694, 6.406, 4.13], [2.886, 2.627, 8.72], [7.009, 5.073, 4.016], [2.404, 6.616, 4.83], [0.656, 8.442, 9.91], [3.099, 11.68, 2.69], [11.299, 0.883, 0.591], [8.078, 10.247, 2.474], [4.5, 8.376, 12.675], [8.208, 10.609, 7.988], [1.584, 13.112, 6.819], [0.666, 1.103, 11.852], [6.662, 7.953, 6.421]], "Si": [[1.857, 7.626, 1.537], [5.467, 11.464, 0.638], [8.138, 3.623, 1.138], [5.293, 4.193, 6.747], [10.381, 3.296, 2.822], [1.798, 4.932, 1.942], [11.309, 9.076, 11.194], [9.77, 9.142, 0.143]], "Te": [[9.018, 1.502, 9.47], [9.623, 12.717, 4.903], [9.161, 1.743, 6.156], [10.788, 12.892, 10.319], [11.38, 11.291, 6.44], [8.869, 6.363, 10.145]]}}, "notes_on_the_results": {"why_null": "Values of r2scan_gap_ev and hse06_gap_ev that aren't known to be sound are left out."}, "run_times": ["the first learned potential's quench at 0.5 K/ps in LAMMPS, 4 melts to a run, 4 runs (399 to 401 atoms): 6,005 to 6,737 s each on 4 vCPUs (AMD EPYC).", "the second learned potential's quench at 0.5 K/ps in LAMMPS, 16 melts to a run: 4,728 s on 16 vCPUs (Intel Xeon).", "the second learned potential's quench of small cells in LAMMPS, 6 cells to a run: 139 s on 8 vCPUs (AMD EPYC).", "r²SCAN-D3 relaxation of the atoms in the DFT code, 6 cells to a run: 246 s on 16 vCPUs (AMD EPYC).", "HSE06 single point, 6 cells to a run: 165 s on 16 vCPUs (Intel Xeon).", "r²SCAN-D3 single point, 6 cells to a run: 88 s on 16 vCPUs (Intel Xeon)."]}